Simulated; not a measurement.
{"series": "Paramagnetic pairs with a vacancy of O in tetragonal SrTiO₃, at the charge +1", "what_changes": "its partner (a small v is a vacancy)", "about": "These values are gathered from the members' own records, and the series may have further members that aren't given here. A pair of members is compared in the methods that have both. The methods disagree on it if two put it in opposite orders, each by more than any stated margin, and it's otherwise too close to tell if one is within that margin. Signs are counted likewise. A percentage is null where the mean size is within the margin. Agreement between methods doesn't show that they're right.", "quantities": [{"quantity": "the principal hyperfine coupling of ¹⁷O, for the shell and along the axis where it's largest in HSE06, in MHz", "methods_and_checks": ["These are calculated by DFT in VASP, in HSE06, a dielectric-dependent PBE0, r²SCAN and PBEsol, all at HSE06's static structure, with no spin–orbit coupling. Even in the hybrids, a small isotropic part can be off by tens of per cent or more for that reason, as each record's tests on radicals show. Each cell has one k-point. For the same spin density a coupling goes as 1/S. Against measured couplings, HSE06's median error in size was 7% for nuclei other than transition-metal guests' own, which passed our check, and 39% for those, which missed it: d³ and d⁵ ions were too small, and the d⁷ and d⁸ ions of Co, Ni and Cu too large."], "members": [{"member": "Mg_Ti, S = 1/2", "note": "on site 1 of O's 2 kinds (4 Sr and 2 Ti at a mean 2.49 Å in the crystal); its own record has a further note; never the lowest charge", "HSE06": -198.0, "DD-PBE0": -184.0, "r²SCAN": -197.0, "PBEsol": -134.0}, {"member": "v_Sr, S = 1/2", "note": "on site 2 of O's 2 kinds (4 Sr and 2 Ti at a mean 2.49 Å in the crystal); its own record has a further note; never the lowest charge", "HSE06": -200.0, "DD-PBE0": -188.0, "r²SCAN": -205.0, "PBEsol": -143.0}], "agreement": {"margin": 1.0, "all methods": {"on_each_member's_sign": {"agree": 2, "disagree": 0}, "on_each_pair's_order": {"agree": 1, "disagree": 0}}, "DD-PBE0 against HSE06": {"on_each_member's_sign": {"agree": 2, "disagree": 0}, "on_each_pair's_order": {"agree": 1, "disagree": 0}, "mean_difference": 13.0, "mean_absolute_difference_as_percent_of_the_mean_size": 6.5, "mean_absolute_difference_in_changes_between_members_as_percent_of_their_mean_size": 100.0}, "r²SCAN against HSE06": {"on_each_member's_sign": {"agree": 2, "disagree": 0}, "on_each_pair's_order": {"agree": 1, "disagree": 0}, "mean_difference": -2.0, "mean_absolute_difference_as_percent_of_the_mean_size": 1.5, "mean_absolute_difference_in_changes_between_members_as_percent_of_their_mean_size": 300.0}, "PBEsol against HSE06": {"on_each_member's_sign": {"agree": 2, "disagree": 0}, "on_each_pair's_order": {"agree": 1, "disagree": 0}, "mean_difference": 60.5, "mean_absolute_difference_as_percent_of_the_mean_size": 30.4, "mean_absolute_difference_in_changes_between_members_as_percent_of_their_mean_size": 350.0}}}, {"quantity": "the principal hyperfine coupling of ⁸⁷Sr, for the shell and along the axis where it's largest in HSE06, in MHz", "methods_and_checks": ["These are calculated by DFT in VASP, in HSE06, a dielectric-dependent PBE0, r²SCAN and PBEsol, all at HSE06's static structure, with no spin–orbit coupling. Even in the hybrids, a small isotropic part can be off by tens of per cent or more for that reason, as each record's tests on radicals show. Each cell has one k-point. For the same spin density a coupling goes as 1/S. Against measured couplings, HSE06's median error in size was 7% for nuclei other than transition-metal guests' own, which passed our check, and 39% for those, which missed it: d³ and d⁵ ions were too small, and the d⁷ and d⁸ ions of Co, Ni and Cu too large."], "members": [{"member": "Mg_Ti, S = 1/2", "note": "on site 1 of O's 2 kinds (4 Sr and 2 Ti at a mean 2.49 Å in the crystal); its own record has a further note; never the lowest charge", "HSE06": 6.5, "DD-PBE0": 5.72, "r²SCAN": 6.21, "PBEsol": 3.79}, {"member": "v_Sr, S = 1/2", "note": "on site 2 of O's 2 kinds (4 Sr and 2 Ti at a mean 2.49 Å in the crystal); its own record has a further note; never the lowest charge", "HSE06": 7.08, "DD-PBE0": 6.29, "r²SCAN": 6.51, "PBEsol": 4.18}], "agreement": {"margin": 1.0, "all methods": {"on_each_member's_sign": {"agree": 2, "disagree": 0}, "on_each_pair's_order": {"agree": 0, "disagree": 0, "too_close_to_tell": 1}}, "DD-PBE0 against HSE06": {"on_each_member's_sign": {"agree": 2, "disagree": 0}, "on_each_pair's_order": {"agree": 0, "disagree": 0, "too_close_to_tell": 1}, "mean_difference": -0.785, "mean_absolute_difference_as_percent_of_the_mean_size": 11.6, "mean_absolute_difference_in_changes_between_members_as_percent_of_their_mean_size": null}, "r²SCAN against HSE06": {"on_each_member's_sign": {"agree": 2, "disagree": 0}, "on_each_pair's_order": {"agree": 0, "disagree": 0, "too_close_to_tell": 1}, "mean_difference": -0.43, "mean_absolute_difference_as_percent_of_the_mean_size": 6.3, "mean_absolute_difference_in_changes_between_members_as_percent_of_their_mean_size": null}, "PBEsol against HSE06": {"on_each_member's_sign": {"agree": 2, "disagree": 0}, "on_each_pair's_order": {"agree": 0, "disagree": 0, "too_close_to_tell": 1}, "mean_difference": -2.81, "mean_absolute_difference_as_percent_of_the_mean_size": 41.3, "mean_absolute_difference_in_changes_between_members_as_percent_of_their_mean_size": null}}}, {"quantity": "the principal hyperfine coupling of ⁴⁷Ti, for the shell and along the axis where it's largest in HSE06, in MHz", "methods_and_checks": ["These are calculated by DFT in VASP, in HSE06, a dielectric-dependent PBE0, r²SCAN and PBEsol, all at HSE06's static structure, with no spin–orbit coupling. Even in the hybrids, a small isotropic part can be off by tens of per cent or more for that reason, as each record's tests on radicals show. Each cell has one k-point. For the same spin density a coupling goes as 1/S. Against measured couplings, HSE06's median error in size was 7% for nuclei other than transition-metal guests' own, which passed our check, and 39% for those, which missed it: d³ and d⁵ ions were too small, and the d⁷ and d⁸ ions of Co, Ni and Cu too large."], "members": [{"member": "Mg_Ti, S = 1/2", "note": "on site 1 of O's 2 kinds (4 Sr and 2 Ti at a mean 2.49 Å in the crystal); its own record has a further note; never the lowest charge", "HSE06": 5.81, "DD-PBE0": 5.22, "r²SCAN": 6.86, "PBEsol": 3.75}, {"member": "v_Sr, S = 1/2", "note": "on site 2 of O's 2 kinds (4 Sr and 2 Ti at a mean 2.49 Å in the crystal); its own record has a further note; never the lowest charge", "HSE06": 5.97, "DD-PBE0": 5.4, "r²SCAN": 7.2, "PBEsol": 3.98}], "agreement": {"margin": 1.0, "all methods": {"on_each_member's_sign": {"agree": 2, "disagree": 0}, "on_each_pair's_order": {"agree": 0, "disagree": 0, "too_close_to_tell": 1}}, "DD-PBE0 against HSE06": {"on_each_member's_sign": {"agree": 2, "disagree": 0}, "on_each_pair's_order": {"agree": 0, "disagree": 0, "too_close_to_tell": 1}, "mean_difference": -0.58, "mean_absolute_difference_as_percent_of_the_mean_size": 9.8, "mean_absolute_difference_in_changes_between_members_as_percent_of_their_mean_size": null}, "r²SCAN against HSE06": {"on_each_member's_sign": {"agree": 2, "disagree": 0}, "on_each_pair's_order": {"agree": 0, "disagree": 0, "too_close_to_tell": 1}, "mean_difference": 1.14, "mean_absolute_difference_as_percent_of_the_mean_size": 19.4, "mean_absolute_difference_in_changes_between_members_as_percent_of_their_mean_size": null}, "PBEsol against HSE06": {"on_each_member's_sign": {"agree": 2, "disagree": 0}, "on_each_pair's_order": {"agree": 0, "disagree": 0, "too_close_to_tell": 1}, "mean_difference": -2.02, "mean_absolute_difference_as_percent_of_the_mean_size": 34.4, "mean_absolute_difference_in_changes_between_members_as_percent_of_their_mean_size": null}}}]}